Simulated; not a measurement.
{"property": "nucleation of a metal on a surface: a small cluster, flat against heaped", "metal": "Mn", "atoms": 4, "substrate": "monolayer 1T-HfS₂", "series": ["Mn clusters on monolayer 1T-HfS₂, by the number of atoms", "Clusters of 4 atoms on monolayer 1T-HfS₂, by the metal", "Clusters of 4 Mn atoms, by the substrate"], "slab": "It's one free-standing layer. Its cell has 48 atoms.", "method": "Plane-wave PAW DFT, with a dipole correction, a 2×2 k-mesh and 0.03 eV of Gaussian smearing, from which the energies are extrapolated to none. r²SCAN+rVV10 (cutoff 510 eV) chose the structures. PBEsol (420 eV) and rev-vdW-DF2 (420 eV) relaxed those again wherever they give a value, with no wider search. Each of these has its own lattice constant. HSE06+D3(BJ) (420 eV) gives single points on r²SCAN+rVV10's structures. In the DFT code each final energy had a search for lower electronic states with collinear spins, which doesn't try every magnetic order. There is no spin–orbit, zero-point or thermal term, and no vibrations were calculated. The free atom is in each method's lowest state, which needn't be the real atom's.", "search": "The learned potentials PET-MAD-S v1.6.0 and PET-OMat-S v1.0.0 (with D3) and a third one relaxed 470 random, grown and altered starts, and any that split or came within 4.3 Å of its periodic image was dropped. r²SCAN+rVV10 at 450 eV on a 1×1 k-mesh shifted off Γ began to relax 20 of their low structures, and went on with 9, of which 4 had the full settings. A potential also chose some of the relaxations' steps, but every structure here ends on DFT's own forces (at most 0.06 eV/Å, or 0.08 in the other relaxed methods).", "definitions": "A cluster is heaped if an atom sits on top of others, or stands over 1.2 Å above one and clearly further from the slab, so an upright one counts. Any other is called flat, and can be tilted, puckered or even three-dimensional. Either may be a saddle. One under which a bond of the slab has parted counts apart, as reacted. Reactions, alloying and defects weren't searched for. But for their difference, the energies are of the lower of flat and heaped, and a positive binding is a gain.", "known_errors": "This method missed our own marks against measurements. In r²SCAN+rVV10, dimers' binding on metals had a median error of 47% (0.09 eV; always guessing the measured median gives 34%), too strong in 6 of 14, with the right sign in 10 of 11 changes over 0.1 eV. Lone atoms' binding, nearly all on metals, had a median error of 26% (0.53 eV; always guessing the measured median gives 15%), too strong in 21 of 26, with the right sign in 48 of 62 changes over 0.1 eV. Whether the flat cluster of six is the lower gave the observed wetting in 50 of 59 pairs, and wrongly said 'wets' in 9 and 'does not wet' in 0, while guessing that metals alone are wetted gets 50. No nitride, silica or passivated face was among these. A search of twice the effort from another seed, on 25 random pairs of this sort, ended over 0.1 eV lower for 8 of 129 structures and as much higher for 1 (by at most 1.2 eV, or 11% of that one's binding against free atoms). It found 6 forms that the first hadn't, and missed 3. With a denser mesh (and a metal one layer thicker) or a wider sheet, the binding per atom of 12 clusters of four against free atoms moved by at most 0.09 eV (2%). Heaped less flat moved by at most 0.11 eV (10% of its mean size), but for one case whose new search missed the lowest heap, by 2.0 eV.", "doubts": ["Some of these results are doubtful; see the notes after them."], "note": "Its flat form's atoms differ in height by 0.9 Å, so that form isn't a level layer.", "energies_eV": {"heaped less flat, for the whole cluster (positive if flat is lower)": {"r²SCAN+rVV10": -0.09, "PBEsol": -0.27, "rev-vdW-DF2": 0.13, "HSE06+D3(BJ)": -0.4}, "binding per atom, against lone adatoms": {"r²SCAN+rVV10": -0.2, "HSE06+D3(BJ)": -0.06}, "binding of the last atom, against a lone adatom": {"r²SCAN+rVV10": -0.02}, "binding per atom, against free atoms": {"r²SCAN+rVV10": 2.19, "PBEsol": 2.99, "rev-vdW-DF2": 2.31, "HSE06+D3(BJ)": 1.89}, "binding against two clusters, of 2 and 2 atoms": {"r²SCAN+rVV10": 0.38, "PBEsol": -0.22, "rev-vdW-DF2": -0.24, "HSE06+D3(BJ)": 0.45}}, "agreement_on_the_sign": {"heaped less flat, for the whole cluster (positive if flat is lower)": "the methods disagree", "binding per atom, against lone adatoms": "all 4 methods agree"}, "changes_of_form": ["The methods' values for the heaped cluster are of unlike magnetic states, whose atoms' moments sum to 9.5 μB in r²SCAN+rVV10, 3.4 μB in PBEsol, 7.7 μB in rev-vdW-DF2 and 9.9 μB in HSE06+D3(BJ)."], "structures_in_r²SCAN+rVV10": {"surface_cell_ang": [[14.53, 0.0], [7.27, 12.59]], "flat": {"shape": "planar", "raised_atoms": 0, "distances_between_neighbours_ang": [2.7, 2.7, 2.7, 2.71, 3.24], "each_atom's_nearest_in_the_slab_ang": ["S 2.31, S 2.31, S 2.40", "S 2.57, S 2.60", "S 2.44, S 2.44, S 2.56", "S 2.57, S 2.60"], "heights_over_the_clean_slab's_highest_atom_but_H_ang": [0.88, 1.77, 1.35, 1.77], "largest_move_of_a_slab_atom_but_H_ang": 0.43, "bader_charge_e": 2.36, "atoms'_Hirshfeld_moments_muB": [3.8, -4.7, 4.4, -4.7], "moment_of_the_cell_muB": -2.0, "work_function_eV": 4.4, "binding_within_the_cluster_lifted_off_and_frozen_eV": 3.14, "binding_of_that_frozen_cluster_to_the_slab_eV": 5.55, "distance_to_its_periodic_image_ang": 11.2, "atoms_from_its_middle_ang": ["Mn 1.74 1.01 -0.56", "Mn -0.78 1.42 0.33", "Mn -1.81 -1.04 -0.09", "Mn 0.84 -1.39 0.32"], "nearest_slab_atoms_ang": ["S 1.83 3.16 -1.38", "S 3.66 0.01 -1.38", "S -0.09 -0.05 -1.71", "S -3.51 -0.03 -1.51", "S -1.78 -3.03 -1.51", "S 1.80 -3.03 -1.40", "S -1.72 3.08 -1.40", "Hf 0.11 2.13 -3.02", "Hf 1.90 -0.97 -3.02", "Hf 3.67 2.12 -2.86", "Hf -1.79 -1.03 -3.31"]}, "heaped": {"shape": "three-dimensional", "raised_atoms": 1, "distances_between_neighbours_ang": [2.72, 2.72, 2.72], "each_atom's_nearest_in_the_slab_ang": ["S 2.42, S 2.42, S 2.44", "S 3.05", "S 2.42, S 2.42, S 2.44", "S 2.42, S 2.42, S 2.44"], "heights_over_the_clean_slab's_highest_atom_but_H_ang": [1.25, 3.01, 1.25, 1.26], "largest_move_of_a_slab_atom_but_H_ang": 0.1, "bader_charge_e": 2.44, "atoms'_Hirshfeld_moments_muB": [4.6, -4.2, 4.6, 4.6], "moment_of_the_cell_muB": 8.6, "work_function_eV": 4.25, "binding_within_the_cluster_lifted_off_and_frozen_eV": 3.17, "binding_of_that_frozen_cluster_to_the_slab_eV": 5.61, "distance_to_its_periodic_image_ang": 10.9, "atoms_from_its_middle_ang": ["Mn 0.00 -2.07 -0.44", "Mn 0.00 0.00 1.32", "Mn -1.79 1.03 -0.44", "Mn 1.80 1.04 -0.44"], "nearest_slab_atoms_ang": ["S -1.80 -3.14 -1.66", "S -3.62 0.01 -1.66", "S 1.80 -3.14 -1.66", "S 3.62 0.01 -1.66", "S 1.82 3.13 -1.66", "S -1.82 3.13 -1.66", "S 0.00 0.00 -1.73"]}}, "states_in_HSE06+D3(BJ)": {"flat": {"moment_of_the_cell_muB": -2.0, "work_function_eV": 4.17}, "heaped": {"moment_of_the_cell_muB": 8.5, "work_function_eV": 3.99}, "clean slab": {"band_edges_from_the_vacuum_on_a_3x3_mesh_through_Gamma_eV": [-7.02, -4.89]}, "D3's_part_of_heaped_less_flat_which_can_jump_with_coordination_eV": -0.07}, "lone_adatom": {"binding_against_the_free_atom_eV": {"r²SCAN+rVV10": 2.4, "HSE06+D3(BJ)": 1.95}, "in_r²SCAN+rVV10": {"each_atom's_nearest_in_the_slab_ang": ["S 2.27, S 2.27, S 2.32"], "heights_over_the_clean_slab's_highest_atom_but_H_ang": [0.8], "largest_move_of_a_slab_atom_but_H_ang": 0.11, "bader_charge_e": 0.98, "atoms'_Hirshfeld_moments_muB": [3.9], "moment_of_the_cell_muB": 3.0, "work_function_eV": 4.78}}, "free_atom's_unpaired_electrons": {"r²SCAN+rVV10": 5.0, "PBEsol": 5.0, "rev-vdW-DF2": 5.0, "HSE06+D3(BJ)": 5.0}, "clean_slab_in_r²SCAN+rVV10": {"band_edges_from_the_vacuum_on_a_3x3_mesh_through_Gamma_eV": [-6.71, -5.08]}, "other_runs": "Those of the lone adatom, the clean slab and the other references are in this pair's record of two atoms, and each smaller cluster's in its own.", "notes_on_the_results": {"doubts": ["The program questioned the state or energy of the lone adatom in HSE06+D3(BJ) (excitonic_instability), the flat cluster in HSE06+D3(BJ) (dispersion_reference_change, excitonic_instability) and the heaped cluster in HSE06+D3(BJ) (excitonic_instability)."]}, "run_times": ["relaxations with a learned potential, and not DFT, 5 runs (52 atoms): 1 to 12 s each on one shared H100.", "search for a cluster's structures on the learned potential PET-MAD-S v1.6.0 (52 atoms): 223 s on 8 vCPUs (Intel Xeon).", "search for a cluster's structures on the learned potential PET-OMat-S v1.0.0 (52 atoms): 171 s on 8 vCPUs (Intel Xeon).", "r²SCAN+rVV10 points of a first look at a cluster, in the DFT code, 10 runs (52 atoms): 13 to 15 s each on one H100.", "r²SCAN+rVV10 points of a first look at a cluster (first steps chosen on PET-MAD-S v1.6.0, corrected to them), in the DFT code, 5 runs (52 atoms): 22 to 29 s each on one H100.", "r²SCAN+rVV10 points of a first look at a cluster (first steps chosen on PET-OMat-S v1.0.0, corrected to them), in the DFT code, 5 runs (52 atoms): 19 to 21 s each on one H100.", "r²SCAN+rVV10 points that relax a cluster (first steps chosen on PET-OMat-S v1.0.0, corrected to them), in the DFT code, 2 runs (52 atoms): 15 to 28 s each on one H100.", "r²SCAN+rVV10 points that relax a cluster, in the DFT code, 5 runs (52 atoms): 11 to 32 s each on one H100.", "r²SCAN+rVV10 points that relax a cluster (first steps chosen on PET-MAD-S v1.6.0, corrected to them), in the DFT code, 2 runs (52 atoms): 26 to 43 s each on one H100.", "r²SCAN+rVV10 points that relax a cluster, with the search for lower states, in the DFT code, 4 runs (52 atoms): 35 to 43 s each on one H100.", "PBEsol points that relax a cluster, with the search for lower states, in the DFT code, 3 runs (52 atoms): 25 to 63 s each on one H100.", "rev-vdW-DF2 points that relax a cluster, with the search for lower states, in the DFT code, 2 runs (52 atoms): 28 to 49 s each on one H100.", "HSE06+D3(BJ) single point of a cluster on its slab, with the search for lower states, in the DFT code, 2 runs (52 atoms): 62 to 72 s each on one H100.", "r²SCAN+rVV10 single points of a cluster lifted off its slab, with the search for lower states, in the DFT code, 2 runs (4 atoms): 14 to 17 s each on one H100."]}